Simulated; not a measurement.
{"subject": "Diffusion of O along the coincidence interface of Mo(110) with Ru(0001)", "series": ["Solutes and the host's own atoms diffusing along the coincidence interface of Mo(110) with Ru(0001), in which the moving element changes", "Diffusion of O along interfaces of Mo (bcc), in which the liner or cap changes"], "method": "Plane-wave PAW r²SCAN, at a cutoff of 540 eV, with no spin–orbit coupling, zero-point energy, tunnelling or entropy. The periodic cell has 154 sites and one defect, 9.5 Å from its images. Its size is fixed, as are the atoms at its second interface, 13.3 Å away through the Mo and 8.7 Å on the other side. The perfect crystal's cell has 128 sites, and meshes that are about as dense. A learned potential proposed the defect's forms and the hops between them, some of several atoms at once, from 4.5 Å into the Mo, where heights are negative, to 1.0 Å beyond the interface. The guest wasn't tried on the sites of the Ru or inside that, where it may lie lower. An optimiser of ours then relaxed on r²SCAN's forces the forms that might be lowest, and the forms and saddles of the lowest routes, aiming at 0.03 eV/Å, on 4 k-points and with a Gaussian smearing of 0.25 eV. Those runs had no spin. Hops in which atoms pass from site to site in a ring round the cell were left out. Each relaxed hop was traced from end to end, in steps that move no atom by more than about 1 Å, so a short one may have no points but its ends and its top. No frequencies were calculated. Each energy is a single point on 24 k-points, with a search for lower electronic states, extrapolated from a smearing of 0.15 eV. There the program solves a few k-points and interpolates to the rest, and the search's trials take a coarser mesh. The other methods are such single points on r²SCAN's deciding structures, on 24 k-points, scaled to their own volume of Mo: PBEsol (510 eV, lengths × 0.9932) and RPBE (510 eV, lengths × 1.008). Lengths, charges and moments are r²SCAN's. A route is a chain of hops that carries O on without end, at least partly along the named direction, and its migration barrier is its highest point over that defect's lowest form. Each activation energy counts from the lowest state in its own cell, so where the interface binds the mover it can have a higher one than the crystal and still carry more. An activation energy adds the cost of forming that defect from the lowest state of O in the same cell, with the host's atoms taken from or given to the perfect crystal. O was made to travel only as an interstitial.", "known_errors": "In random cases without a gap, a second search, twice as hard and on another potential, changed the easiest direction's value by 0.03 eV on average (2% of the mean value), and by over 0.1 eV in 4 of 32, and the other direction's by 0.02 eV on average (1% of the mean value), and by over 0.1 eV in 3 of 32. In tests, mostly of metals' grain boundaries, a new search in a cell of about twice the area changed the easiest direction's value by 0.15 eV on average (8% of the mean value), and by over 0.1 eV in 7 of 12, and the other direction's by 0.13 eV on average (6% of the mean value), and by over 0.1 eV in 3 of 11. One ordered boundary or interface at 0 K isn't a real one, which is more disordered and has many routes.", "lab_check": "This sort missed its lab check, of activation energies along wires' interfaces. Differences between liners or caps were off by 0.39 eV, or 128% of their measured size. Real liners and caps are often amorphous, and ours are crystals.", "clean_interface": {"method": "r²SCAN", "surface_cells_of_wire_and_partner": [15, 16], "angle_between_their_shortest_lattice_vectors_deg": 24.7, "wire_strain_percent": 0, "partner_principal_strains_percent": [3.0, 0.9], "wire_thickness_A": 13.3, "partner_thickness_A": 8.6, "wire_atoms_in_a_full_layer": 15, "wire_atoms_added_at_the_interface": 0, "wires_outer_layers": [{"atoms": 15, "spacing_from_the_partners_first_layer_A": 2.27}], "pairs_across_the_interface": {"Mo-Ru": {"shortest_A": 2.43, "within_3.6_A": {"pairs_per_nm2": 51.3, "mean_A": 2.94}}}, "work_of_separation_J_m2": 4.95, "work_of_parting_one_layer_within_the_wire_J_m2": 5.99, "found_by": "learned potentials' searches over translations and the number of the wire's atoms, with the lowest forms relaxed in r²SCAN. The orientation and termination were chosen, and the interface was kept sharp."}, "doubts": ["Some of these results are doubtful; see the notes after them."], "in_the_perfect_crystal": [{"defect": "O on a site", "searched": {"PET-MAD": {"starts": 5, "forms": 1}, "r²SCAN": {"forms": 1}}, "forms": [{"form": "A", "O": {"neighbours_A": {"Mo": [2.03, 2.18, 2.19, 2.19, 2.19]}, "next_atom_beyond_those_A": 3.43, "Voronoi_volume_A3": 13.4, "from_the_nearest_Mo_site_A": 1.3, "Bader_charge_e": -1.2}, "over_the_lowest_form_eV": {"r²SCAN": 0.0}}], "lowest_form_over_the_lowest_state_of_O_here_eV": {"r²SCAN": 0.33, "PBEsol": 0.28, "RPBE": 0.25}}, {"defect": "O as an interstitial", "searched": {"PET-MAD": {"starts": 22, "forms": 2, "paths": 24}, "r²SCAN": {"forms": 1, "paths": 1, "further_tops_looked_at": 3}}, "forms": [{"form": "A", "O": {"neighbours_A": {"Mo": [1.93, 1.93, 2.19, 2.22, 2.27, 2.31]}, "next_atom_beyond_those_A": 3.49, "Voronoi_volume_A3": 9.8, "Bader_charge_e": -1.29}, "over_the_lowest_form_eV": {"r²SCAN": 0.02}}], "lowest_form_over_the_lowest_state_of_O_here_eV": {"r²SCAN": 0.0, "PBEsol": 0.0, "RPBE": 0.0}, "main_hops": [{"hop": 1, "between_forms": ["A", "A"], "atoms_that_move_A": [["O", 1.63]], "O_at_the_top": {"neighbours_A": {"Mo": [1.95, 1.96, 1.97, 1.97]}, "next_atom_beyond_those_A": 2.86, "Voronoi_volume_A3": 10.2, "Bader_charge_e": -1.24}, "top_over_its_two_ends_eV": {"r²SCAN": [-0.02, -0.02]}, "top_over_the_lowest_form_eV": {"r²SCAN": 0.0}}], "lowest_route_in_any_direction": {"hops_in_a_repeat": 2, "repeat_A": 3.15, "highest_hop": 1, "migration_barrier_eV": {"r²SCAN": 0.02, "PBEsol": 0.07, "RPBE": 0.1}}}], "at_the_interface": [{"defect": "O on a site", "searched": {"PET-MAD": {"starts": 34, "forms": 18}, "r²SCAN": {"forms": 2}}, "forms": [{"form": "A", "O": {"height_A": -1.32, "neighbours_A": {"Mo": [2.04, 2.06, 2.14, 2.17]}, "next_atom_beyond_those_A": 2.85, "Voronoi_volume_A3": 13.5, "from_the_nearest_Mo_site_A": 1.1, "Bader_charge_e": -1.16}, "over_the_lowest_form_eV": {"r²SCAN": 0.0}}], "lowest_form_over_the_lowest_state_of_O_here_eV": {"r²SCAN": 0.48, "PBEsol": 0.48, "RPBE": 0.29}}, {"defect": "O as an interstitial", "searched": {"PET-MAD": {"starts": 220, "forms": 82, "paths": 717}, "r²SCAN": {"forms": 12, "paths": 8, "further_tops_looked_at": 14}}, "forms": [{"form": "A", "O": {"height_A": -1.4, "neighbours_A": {"Mo": [1.97, 1.97, 2.03, 2.14, 2.3]}, "next_atom_beyond_those_A": 2.93, "Voronoi_volume_A3": 10.4, "Bader_charge_e": -1.24}, "over_the_lowest_form_eV": {"r²SCAN": 0.0}}, {"form": "B", "O": {"height_A": -1.4, "neighbours_A": {"Mo": [1.95, 1.96, 2.03, 2.25, 2.27]}, "next_atom_beyond_those_A": 2.9, "Voronoi_volume_A3": 10.5, "Bader_charge_e": -1.24}, "over_the_lowest_form_eV": {"r²SCAN": 0.08}}, {"form": "C", "O": {"height_A": -1.44, "neighbours_A": {"Mo": [1.97, 1.98, 2.02, 2.13, 2.27]}, "next_atom_beyond_those_A": 2.7, "Voronoi_volume_A3": 10.1, "Bader_charge_e": -1.25}, "over_the_lowest_form_eV": {"r²SCAN": 0.25}}, {"form": "D", "O": {"height_A": -2.19, "neighbours_A": {"Mo": [1.99, 2.0, 2.16, 2.18, 2.18, 2.26]}, "next_atom_beyond_those_A": 3.38, "Voronoi_volume_A3": 9.7, "Bader_charge_e": -1.29}, "over_the_lowest_form_eV": {"r²SCAN": 0.4}}, {"form": "E", "O": {"height_A": -1.99, "neighbours_A": {"Mo": [1.96, 1.97, 2.06, 2.21, 2.23]}, "next_atom_beyond_those_A": 2.66, "Voronoi_volume_A3": 10.2, "Bader_charge_e": -1.27}, "over_the_lowest_form_eV": {"r²SCAN": 0.81}}], "lowest_form_over_the_lowest_state_of_O_here_eV": {"r²SCAN": 0.0, "PBEsol": 0.0, "RPBE": 0.0}, "main_hops": [{"hop": 1, "between_forms": ["A", "D"], "atoms_that_move_A": [["O", 2.0]], "O_at_the_top": {"height_A": -2.03, "neighbours_A": {"Mo": [1.97, 1.99, 2.02, 2.03]}, "next_atom_beyond_those_A": 2.6, "Voronoi_volume_A3": 10.6, "Bader_charge_e": -1.24}, "top_over_its_two_ends_eV": {"r²SCAN": [0.67, 0.27]}, "top_over_the_lowest_form_eV": {"r²SCAN": 0.67}}, {"hop": 2, "between_forms": ["D", "D"], "atoms_that_move_A": [["O", 2.39]], "O_at_the_top": {"height_A": -1.45, "neighbours_A": {"Mo": [1.94, 1.96, 2.02, 2.17, 2.39]}, "next_atom_beyond_those_A": 3.04, "Voronoi_volume_A3": 10.7, "Bader_charge_e": -1.23}, "top_over_its_two_ends_eV": {"r²SCAN": [0.3, 0.3]}, "top_over_the_lowest_form_eV": {"r²SCAN": 0.71}}, {"hop": 3, "between_forms": ["A", "E"], "atoms_that_move_A": [["O", 2.0]], "O_at_the_top": {"height_A": -2.07, "neighbours_A": {"Mo": [1.93, 1.99, 2.0, 2.01]}, "next_atom_beyond_those_A": 2.78, "Voronoi_volume_A3": 10.6, "Bader_charge_e": -1.24}, "top_over_its_two_ends_eV": {"r²SCAN": [0.83, 0.02]}, "top_over_the_lowest_form_eV": {"r²SCAN": 0.83}}, {"hop": 4, "between_forms": ["C", "E"], "atoms_that_move_A": [["O", 1.34]], "O_at_the_top": {"height_A": -1.86, "neighbours_A": {"Mo": [1.95, 1.96, 2.02, 2.06]}, "next_atom_beyond_those_A": 2.52, "Voronoi_volume_A3": 10.2, "Bader_charge_e": -1.25}, "top_over_its_two_ends_eV": {"r²SCAN": [0.58, 0.02]}, "top_over_the_lowest_form_eV": {"r²SCAN": 0.84}}], "lowest_route_along_[-111]": {"hops_in_a_repeat": 9, "repeat_A": {"[-111]": 11.82, "[1-12]": 2.57}, "highest_hop": 4, "migration_barrier_eV": {"r²SCAN": 0.84, "PBEsol": 0.87, "RPBE": 0.79}}, "lowest_route_along_[1-12]": {"hops_in_a_repeat": 9, "repeat_A": {"[-111]": 11.82, "[1-12]": 2.57}, "highest_hop": 4, "migration_barrier_eV": {"r²SCAN": 0.84, "PBEsol": 0.87, "RPBE": 0.79}}}], "result": {"in the perfect crystal": {"carried_in_r²SCAN_by": "O as an interstitial", "activation_energy_eV": {"r²SCAN": 0.02, "PBEsol": 0.07, "RPBE": 0.1}}, "along [-111]": {"carried_in_r²SCAN_by": "O as an interstitial", "activation_energy_eV": {"r²SCAN": 0.84, "PBEsol": 0.87, "RPBE": 0.79}}, "along [1-12]": {"carried_in_r²SCAN_by": "O as an interstitial", "activation_energy_eV": {"r²SCAN": 0.84, "PBEsol": 0.87, "RPBE": 0.79}}, "segregation_energy_eV_negative_if_bound": {"r²SCAN": -1.07, "PBEsol": -1.03, "RPBE": -0.93}, "easiest_top_over_the_lowest_state_in_the_perfect_crystal_eV": {"r²SCAN": -0.24, "PBEsol": -0.16, "RPBE": -0.14}, "easiest_direction_less_the_perfect_crystal_eV": {"r²SCAN": 0.81, "PBEsol": 0.8, "RPBE": 0.68}, "agreement": "The methods agree on the sign. In r²SCAN, PBEsol and RPBE the activation energy is higher along the interface. They span 0.13 eV, or 16% of the largest.", "with_the_segregation_energy_counted": {"about": "That difference plus the segregation energy is the change in the activation energy of the flux of O, while it's dilute and in equilibrium with the perfect crystal. A strongly bound one soon fills its sites, and then gains less.", "easiest_direction_less_the_perfect_crystal_eV": {"r²SCAN": -0.26, "PBEsol": -0.23, "RPBE": -0.24}, "agreement": "The methods agree on the sign. In r²SCAN, PBEsol and RPBE that flux has a lower activation energy along the interface. They span 0.03 eV, or 12% of the largest."}, "log10_rates": {"about": "The common logarithm of (kT/h) exp(−E/kT), per second, with that activation energy as E. The prefactor is assumed, and entropies and correlation are left out, so it may be off by a few powers of ten.", "at_100_C": {"easiest direction": {"r²SCAN": 1.5, "PBEsol": 1.1, "RPBE": 2.2, "spread": 1.1}, "perfect crystal": {"r²SCAN": 12.6, "PBEsol": 11.9, "RPBE": 11.5, "spread": 1.1}}, "at_400_C": {"easiest direction": {"r²SCAN": 6.9, "PBEsol": 6.6, "RPBE": 7.2, "spread": 0.6}, "perfect crystal": {"r²SCAN": 13.0, "PBEsol": 12.6, "RPBE": 12.4, "spread": 0.6}}}}, "structures": {"of": "O as an interstitial, at the interface, relaxed in r²SCAN", "cell_A": [[-5.4571, -7.7175, 0.0], [11.8238, -2.5725, 0.0], [-0.0549, -0.0776, 21.9907]], "interface_at_z_A": 11.0, "symbols": "Mo Mo Mo Mo Mo Mo Mo Mo Mo Mo Mo Mo Mo Mo Mo Ru Ru Ru Ru Ru Ru Ru Ru Ru Ru Ru Ru Ru Ru Ru Ru Mo Mo Mo Mo Mo Mo Mo Mo Mo Mo Mo Mo Mo Mo Mo Mo Mo Mo Mo Mo Mo Mo Mo Mo Mo Mo Mo Mo Mo Mo Mo Mo Mo Mo Mo Mo Mo Mo Mo Mo Mo Mo Mo Mo Mo Mo Mo Mo Mo Mo Mo Mo Mo Mo Mo Mo Mo Mo Mo Mo Mo Mo Mo Mo Mo Mo Mo Mo Mo Mo Mo Mo Mo Mo Mo Ru Ru Ru Ru Ru Ru Ru Ru Ru Ru Ru Ru Ru Ru Ru Ru Ru Ru Ru Ru Ru Ru Ru Ru Ru Ru Ru Ru Ru Ru Ru Ru Ru Ru Ru Ru Ru Ru Ru Ru Ru Ru Ru Ru Ru Ru Ru Ru O", "lowest_form_A": [[-9.6, 2.37, 20.7], [1.36, 2.37, 20.7], [-6.78, 2.48, 20.73], [-7.78, 4.97, 20.73], [3.18, 4.98, 20.74], [-4.1, 2.36, 20.73], [-5.05, 4.92, 20.72], [-5.85, 7.53, 20.72], [4.89, 7.47, 20.71], [-1.38, 2.41, 20.74], [-2.33, 5.04, 20.72], [-3.19, 7.56, 20.73], [0.4, 4.86, 20.71], [-0.48, 7.5, 20.7], [2.23, 7.55, 20.7], [-4.12, 8.64, 18.44], [-11.72, 2.64, 18.4], [0.66, 8.27, 18.49], [-7.13, 1.98, 18.39], [-9.25, 3.71, 18.49], [0.15, 2.76, 18.44], [-2.31, 1.55, 18.52], [-4.58, 3.24, 18.42], [-6.79, 4.8, 18.42], [2.68, 3.8, 18.52], [-1.99, 4.21, 18.43], [-4.28, 6.01, 18.56], [-6.74, 7.57, 18.43], [3.0, 6.54, 18.44], [0.48, 5.59, 18.4], [-1.85, 7.04, 18.44], [-4.97, 8.9, 0.94], [0.48, 1.16, 0.95], [-2.23, 8.9, 0.94], [-8.61, 3.75, 0.94], [2.3, 3.74, 0.95], [-4.97, 1.17, 0.94], [-5.87, 3.76, 0.97], [-6.78, 6.32, 0.96], [4.12, 6.32, 0.96], [-2.24, 1.17, 0.95], [-3.15, 3.76, 0.96], [-4.06, 6.33, 0.96], [-0.42, 3.74, 0.96], [-1.33, 6.32, 0.95], [1.39, 6.31, 0.94], [-5.87, 7.61, 3.18], [5.04, 7.6, 3.16], [-3.14, 7.61, 3.17], [-9.51, 2.46, 3.17], [1.4, 2.46, 3.17], [-0.42, 7.61, 3.17], [-6.78, 2.47, 3.17], [-7.69, 5.04, 3.17], [3.22, 5.03, 3.17], [2.31, 7.61, 3.17], [-4.05, 2.46, 3.17], [-4.96, 5.04, 3.18], [-1.33, 2.46, 3.17], [-2.23, 5.04, 3.17], [0.49, 5.03, 3.16], [-6.77, 6.32, 5.4], [4.13, 6.32, 5.4], [-4.05, 6.33, 5.4], [-4.96, 8.9, 5.4], [0.49, 1.18, 5.39], [-1.32, 6.32, 5.39], [-2.24, 8.9, 5.4], [-8.59, 3.75, 5.39], [2.32, 3.75, 5.39], [1.4, 6.32, 5.39], [-4.96, 1.18, 5.38], [-5.87, 3.75, 5.39], [-2.23, 1.18, 5.39], [-3.14, 3.76, 5.39], [-0.41, 3.75, 5.39], [-7.68, 5.04, 7.62], [3.24, 5.03, 7.6], [-4.94, 5.07, 7.62], [-5.87, 7.62, 7.63], [5.03, 7.61, 7.61], [-2.22, 5.04, 7.62], [-3.14, 7.62, 7.63], [-9.52, 2.47, 7.62], [1.43, 2.45, 7.6], [0.51, 5.03, 7.61], [-0.42, 7.61, 7.61], [-6.8, 2.46, 7.59], [2.31, 7.6, 7.61], [-4.04, 2.47, 7.57], [-1.29, 2.47, 7.6], [-8.65, 3.77, 9.86], [2.41, 3.77, 9.85], [-5.88, 3.7, 9.82], [-6.72, 6.33, 9.87], [4.04, 6.35, 9.85], [-2.84, 4.02, 10.02], [-4.07, 6.36, 9.89], [-4.99, 8.88, 9.87], [0.48, 1.14, 9.83], [-0.26, 3.65, 9.83], [-1.35, 6.34, 9.89], [-2.23, 9.01, 9.85], [1.42, 6.26, 9.83], [-5.1, 0.89, 9.91], [-2.22, 1.24, 9.86], [-2.62, 8.36, 12.16], [-10.25, 2.44, 12.1], [2.26, 7.94, 12.03], [-5.57, 1.95, 12.18], [-7.65, 3.48, 12.14], [1.71, 2.53, 12.0], [-0.71, 1.41, 12.15], [-2.98, 2.97, 12.27], [-5.24, 4.69, 12.05], [-7.61, 6.21, 12.16], [-0.56, 4.27, 12.17], [-2.74, 5.72, 12.16], [-5.1, 7.38, 12.14], [-7.18, 8.99, 12.2], [2.02, 5.27, 12.16], [-0.21, 6.92, 12.11], [-4.16, 8.67, 14.25], [0.01, 0.02, 14.26], [0.68, 8.22, 14.25], [-7.11, 2.02, 14.23], [-9.31, 3.7, 14.24], [0.19, 2.75, 14.23], [-2.29, 1.53, 14.29], [-4.6, 3.23, 14.25], [-6.82, 4.81, 14.24], [2.67, 3.81, 14.28], [-2.08, 4.3, 14.29], [-4.33, 5.96, 14.28], [-6.64, 7.52, 14.27], [2.96, 6.57, 14.24], [0.46, 5.48, 14.25], [-1.82, 7.02, 14.27], [-2.56, 8.45, 16.31], [-10.2, 2.41, 16.3], [2.24, 7.98, 16.33], [-5.5, 1.92, 16.33], [-7.73, 3.51, 16.33], [1.77, 2.53, 16.32], [-0.72, 1.45, 16.34], [-3.0, 3.0, 16.36], [-5.23, 4.68, 16.31], [-7.55, 6.22, 16.35], [-0.45, 4.2, 16.34], [-2.75, 5.73, 16.35], [-5.06, 7.37, 16.34], [4.55, 6.45, 16.34], [2.05, 5.27, 16.34], [-0.25, 6.95, 16.3], [-4.09, 2.56, 9.59]], "top_of_the_easiest_route_A": [[-9.6, 2.37, 20.7], [1.36, 2.37, 20.7], [-6.78, 2.48, 20.73], [-7.78, 4.97, 20.73], [3.18, 4.98, 20.74], [-4.1, 2.36, 20.73], [-5.05, 4.92, 20.72], [-5.85, 7.53, 20.72], [4.89, 7.47, 20.71], [-1.38, 2.41, 20.74], [-2.33, 5.04, 20.72], [-3.19, 7.56, 20.73], [0.4, 4.86, 20.71], [-0.48, 7.5, 20.7], [2.23, 7.55, 20.7], [-4.12, 8.64, 18.44], [-11.72, 2.64, 18.4], [0.66, 8.27, 18.49], [-7.13, 1.98, 18.39], [-9.25, 3.71, 18.49], [0.15, 2.76, 18.44], [-2.31, 1.55, 18.52], [-4.58, 3.24, 18.42], [-6.79, 4.8, 18.42], [2.68, 3.8, 18.52], [-1.99, 4.21, 18.43], [-4.28, 6.01, 18.56], [-6.74, 7.57, 18.43], [3.0, 6.54, 18.44], [0.48, 5.59, 18.4], [-1.85, 7.04, 18.44], [-4.98, 8.88, 0.94], [0.47, 1.15, 0.94], [-2.25, 8.89, 0.94], [-8.62, 3.74, 0.94], [2.29, 3.73, 0.95], [-4.98, 1.16, 0.94], [-5.88, 3.74, 0.97], [-6.79, 6.31, 0.96], [4.11, 6.3, 0.96], [-2.26, 1.15, 0.94], [-3.17, 3.74, 0.96], [-4.07, 6.31, 0.96], [-0.44, 3.73, 0.95], [-1.34, 6.31, 0.94], [1.38, 6.3, 0.94], [-5.89, 7.58, 3.17], [5.02, 7.57, 3.16], [-3.17, 7.58, 3.17], [-9.53, 2.43, 3.17], [1.38, 2.43, 3.16], [-0.44, 7.58, 3.16], [-6.81, 2.44, 3.17], [-7.72, 5.01, 3.17], [3.21, 5.0, 3.17], [2.29, 7.58, 3.16], [-4.08, 2.43, 3.17], [-4.99, 5.01, 3.18], [-1.36, 2.44, 3.16], [-2.27, 5.02, 3.16], [0.47, 5.01, 3.15], [-6.81, 6.27, 5.42], [4.11, 6.28, 5.39], [-4.08, 6.28, 5.4], [-4.99, 8.85, 5.4], [0.46, 1.13, 5.36], [-1.35, 6.28, 5.38], [-2.25, 8.85, 5.39], [-8.63, 3.7, 5.4], [2.29, 3.72, 5.37], [1.38, 6.28, 5.38], [-4.99, 1.14, 5.38], [-5.91, 3.71, 5.39], [-2.26, 1.14, 5.38], [-3.18, 3.72, 5.39], [-0.48, 3.73, 5.34], [-7.7, 4.98, 7.64], [3.2, 4.99, 7.6], [-5.0, 4.99, 7.62], [-5.9, 7.55, 7.64], [5.02, 7.55, 7.62], [-2.27, 4.99, 7.6], [-3.16, 7.54, 7.61], [-9.52, 2.34, 7.6], [1.25, 2.49, 7.44], [0.47, 4.99, 7.61], [-0.42, 7.54, 7.6], [-6.8, 2.39, 7.6], [2.29, 7.56, 7.61], [-4.08, 2.41, 7.6], [-1.37, 2.42, 7.59], [-8.49, 3.39, 10.04], [2.4, 3.86, 9.96], [-5.89, 3.62, 9.85], [-6.73, 6.29, 9.88], [4.04, 6.27, 9.85], [-3.17, 3.75, 9.85], [-4.07, 6.25, 9.88], [-4.97, 8.81, 9.89], [0.48, 1.06, 9.88], [-0.5, 3.62, 9.83], [-1.34, 6.19, 9.84], [-2.11, 8.76, 9.83], [1.37, 6.27, 9.84], [-4.93, 1.07, 9.85], [-2.25, 1.17, 9.85], [-2.64, 8.44, 12.16], [-10.25, 2.46, 12.15], [2.26, 7.94, 12.03], [-5.53, 1.98, 12.16], [-7.61, 3.5, 12.26], [1.74, 2.53, 12.13], [-0.7, 1.44, 12.12], [-2.96, 2.96, 12.16], [-5.21, 4.71, 12.04], [-7.58, 6.24, 12.19], [-0.48, 4.29, 12.17], [-2.7, 5.72, 12.12], [-5.08, 7.38, 12.14], [-7.15, 9.02, 12.19], [2.04, 5.3, 12.17], [-0.21, 6.95, 12.07], [-4.15, 8.68, 14.27], [0.01, 0.05, 14.27], [0.68, 8.22, 14.25], [-7.08, 2.02, 14.26], [-9.3, 3.71, 14.27], [0.2, 2.76, 14.25], [-2.3, 1.56, 14.29], [-4.56, 3.23, 14.23], [-6.79, 4.85, 14.27], [2.68, 3.83, 14.29], [-2.06, 4.3, 14.25], [-4.3, 5.96, 14.27], [-6.63, 7.54, 14.27], [2.98, 6.59, 14.25], [0.46, 5.51, 14.26], [-1.82, 7.04, 14.24], [-2.56, 8.45, 16.32], [-10.2, 2.41, 16.32], [2.25, 8.0, 16.33], [-5.48, 1.93, 16.34], [-7.72, 3.52, 16.34], [1.77, 2.55, 16.34], [-0.72, 1.46, 16.34], [-2.99, 3.02, 16.35], [-5.21, 4.68, 16.31], [-7.55, 6.23, 16.36], [-0.45, 4.21, 16.34], [-2.73, 5.74, 16.34], [-5.06, 7.37, 16.34], [4.56, 6.45, 16.35], [2.05, 5.29, 16.34], [-0.25, 6.96, 16.3], [2.13, 2.04, 9.13]]}, "notes_on_the_results": {"doubts": ["For O as an interstitial, in the perfect crystal: its path is nearly flat, and in r²SCAN, PBEsol and RPBE the point that the search took for its top lies under its lowest form, so the energies count from that point, and the barrier is the size of their difference."]}, "run_times": ["search for forms and paths on the learned potential PET-MAD, 16 runs (128 to 155 atoms): 2 to 1,315 s each on 8 vCPUs (AMD EPYC, Intel Xeon).", "search for forms and paths on the learned potential PET-MAD (155 atoms): 6,509 s on 16 vCPUs (AMD EPYC).", "r²SCAN relaxations of forms, paths and saddles in the DFT code, 29 runs (154 to 155 atoms): 169 to 3,464 s each on 16 vCPUs (AMD EPYC, Intel Xeon).", "r²SCAN single point, with a search for lower electronic states, in the DFT code, 11 runs (128 to 155 atoms): 33 to 82 s each on one H100.", "PBEsol stresses of the perfect crystal, for its lattice, in the DFT code (1 atoms): 5 s on 16 vCPUs (AMD EPYC).", "PBEsol single point, with a search for lower electronic states, in the DFT code, 7 runs (129 to 155 atoms): 31 to 51 s each on one H100.", "RPBE stresses of the perfect crystal, for its lattice, in the DFT code (1 atoms): 4 s on 16 vCPUs (AMD EPYC).", "RPBE single point, with a search for lower electronic states, in the DFT code, 6 runs (129 to 155 atoms): 20 to 50 s each on one H100.", "r²SCAN single point, with a search for lower electronic states, in the DFT code, 4 runs (128 to 155 atoms): 411 to 3,448 s each on 16 vCPUs (AMD EPYC, Intel Xeon).", "r²SCAN relaxations of forms, paths and saddles in the DFT code, 4 runs (128 to 129 atoms): 801 to 2,592 s each on 8 vCPUs (AMD EPYC 9755, Intel Xeon).", "PBEsol single point, with a search for lower electronic states, in the DFT code, 2 runs (128 atoms): 219 to 408 s each on 16 vCPUs (AMD EPYC, Intel Xeon).", "RPBE single point, with a search for lower electronic states, in the DFT code, 3 runs (128 to 129 atoms): 174 to 499 s each on 16 vCPUs (AMD EPYC, Intel Xeon)."]}